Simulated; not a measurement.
{"series": "Adsorption of compounds of Zr on β-Si₃N₄(0001) with 6.0 F and 6.0 NH per nm²", "what_changes": "the ligands", "about": "These values are gathered from the members' own records, and the series may have further members that aren't given here. A pair of members is compared in the methods that have both. The methods disagree on it if two put it in opposite orders, each by more than any stated margin, and it's otherwise too close to tell if one is within that margin. Signs are counted likewise. A percentage is null where the mean size is within the margin. Agreement between methods doesn't show that they're right.", "quantities": [{"quantity": "adsorption energy, in eV", "methods_and_checks": ["Plane-wave PAW DFT, with one adsorbate in a periodic slab's cell. A learned potential proposed the poses, r²SCAN+rVV10 relaxed the best, and the other functionals took its lowest structure, which they relaxed again on metals and left as it was elsewhere, so another form may be lower in them. Each value is for the lowest structure found in which the adsorbate stays whole, counted from the clean slab and the free adsorbate, and is negative for binding. A member that reacted in every start, or in effect in its lowest structure, is missing. Reactions weren't searched for and no barrier was calculated, so a member with no remark on a lower product may be only metastable too. Members can also differ in their cell, as each one's coverage shows, and unlike surfaces in their slab's thickness and in how fully they're ended."], "members": [{"member": "ZrCl4", "note": "0.7 per nm²; Zr bonded to the surface's F at 2.42 Å; its class is unchecked against measurements", "r²SCAN+rVV10": -0.68, "rev-vdW-DF2": -0.52, "RPBE-D3": -0.51, "HSE06-D3": -0.79, "ωB97M-V": -0.73}, {"member": "Zr(NMe2)4", "note": "0.7 per nm²; no bond to the surface; the search also met a lower product of a reaction, at -1.41 eV in r²SCAN+rVV10; its class is unchecked against measurements", "r²SCAN+rVV10": -0.77, "rev-vdW-DF2": -0.53, "RPBE-D3": -0.63, "HSE06-D3": -0.76, "ωB97M-V": -0.83}, {"member": "ZrCp(NMe2)3", "note": "0.7 per nm²; no bond to the surface; its class is unchecked against measurements", "r²SCAN+rVV10": -0.73, "rev-vdW-DF2": -0.58, "RPBE-D3": -0.65, "HSE06-D3": -0.77, "ωB97M-V": -0.8}, {"member": "Zr(NEtMe)4", "note": "0.7 per nm²; no bond to the surface; its class is unchecked against measurements", "r²SCAN+rVV10": -0.77, "rev-vdW-DF2": -0.63, "RPBE-D3": -0.72, "HSE06-D3": -0.84, "ωB97M-V": -0.83}], "agreement": {"margin": 0.05, "all methods": {"on_each_member's_sign": {"agree": 4, "disagree": 0}, "on_each_pair's_order": {"agree": 0, "disagree": 0, "too_close_to_tell": 6}}, "rev-vdW-DF2 against r²SCAN+rVV10": {"on_each_member's_sign": {"agree": 4, "disagree": 0}, "on_each_pair's_order": {"agree": 1, "disagree": 0, "too_close_to_tell": 5}, "mean_difference": 0.173, "mean_absolute_difference_as_percent_of_the_mean_size": 23.4, "mean_absolute_difference_in_changes_between_members_as_percent_of_their_mean_size": 100.0}, "RPBE-D3 against r²SCAN+rVV10": {"on_each_member's_sign": {"agree": 4, "disagree": 0}, "on_each_pair's_order": {"agree": 2, "disagree": 0, "too_close_to_tell": 4}, "mean_difference": 0.11, "mean_absolute_difference_as_percent_of_the_mean_size": 14.9, "mean_absolute_difference_in_changes_between_members_as_percent_of_their_mean_size": 135.5}, "HSE06-D3 against r²SCAN+rVV10": {"on_each_member's_sign": {"agree": 4, "disagree": 0}, "on_each_pair's_order": {"agree": 0, "disagree": 0, "too_close_to_tell": 6}, "mean_difference": -0.0525, "mean_absolute_difference_as_percent_of_the_mean_size": 7.8, "mean_absolute_difference_in_changes_between_members_as_percent_of_their_mean_size": 125.8}, "ωB97M-V against r²SCAN+rVV10": {"on_each_member's_sign": {"agree": 4, "disagree": 0}, "on_each_pair's_order": {"agree": 2, "disagree": 0, "too_close_to_tell": 4}, "mean_difference": -0.06, "mean_absolute_difference_as_percent_of_the_mean_size": 8.1, "mean_absolute_difference_in_changes_between_members_as_percent_of_their_mean_size": 19.4}}}]}